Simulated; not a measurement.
{"material": "amorphous As₃₃Si₁₆Ge₅Te₄₆", "family": "chalcogenide glasses", "design": {"Ge": 5, "As": 33, "Sb": 0, "Si": 16, "Ga": 0, "chalcogens": {"Te": 100}}, "nominal_atomic_percent": {"As": 33, "Si": 16, "Ge": 5, "Te": 46.0}, "method": "One small cell of this glass, which a learned potential quenched from the melt. r²SCAN-D3 in the DFT code relaxed the atoms without spin, in a cell whose volume the potential had set, and HSE06 was run on the result. A gap lies between a cell's highest filled and lowest empty levels at Γ. The gap without tail states leaves about four orbitals per hundred atoms out of each band. The formation energy is from the elements' crystals, with no correction. The quench is many orders of magnitude faster than any real melt's, and the glass has no hydrogen or pores, so a deposited film may be denser or lighter. This composition may crystallise or unmix when it is really melted. In tests r²SCAN-D3 lowered the potential's resting cells by 20 to 75 meV/atom, so the potential's structures are approximate.", "check_against_measurements": "None of these values has been checked against measurements.", "atoms_in_the_cell": {"As": 26, "Ge": 4, "Si": 13, "Te": 37}, "shows_crystalline_order": false, "formation_energy_ev_per_atom": 0.057, "r2scan_gap_ev": 0.202, "r2scan_gap_without_tail_states_ev": 1.136, "hse06_gap_ev": 0.322, "hse06_gap_without_tail_states_ev": 1.497, "relaxation": {"converged": true, "steps": 17, "energy_change_ev": -1.752, "largest_force_left_ev_per_angstrom": 0.035}, "structure_from_the_learned_potential": {"cubic_cell_side_angstrom": 13.693, "positions_angstrom": {"As": [[3.775, 7.463, 1.534], [1.454, 3.065, 4.051], [6.7, 10.65, 5.896], [12.674, 12.623, 11.235], [4.621, 12.014, 5.906], [2.247, 5.289, 4.889], [2.989, 10.423, 12.676], [3.779, 9.152, 4.452], [0.57, 3.491, 10.822], [0.145, 11.78, 7.971], [5.196, 2.766, 5.911], [7.549, 6.78, 0.466], [7.564, 4.331, 10.742], [4.082, 13.194, 8.758], [7.737, 3.027, 5.63], [2.581, 2.944, 12.165], [1.364, 13.276, 11.25], [6.985, 1.203, 8.366], [11.3, 4.117, 2.627], [3.574, 5.003, 1.336], [3.336, 10.029, 6.714], [3.821, 11.503, 3.587], [9.069, 2.372, 7.647], [12.612, 2.895, 12.663], [10.492, 5.891, 4.224], [1.561, 8.174, 3.778]], "Ge": [[8.267, 5.364, 5.158], [0.115, 0.337, 6.832], [12.683, 3.167, 4.426], [6.717, 2.661, 1.967]], "Si": [[0.944, 2.599, 0.209], [12.416, 0.508, 13.03], [7.345, 0.469, 10.588], [8.654, 11.094, 8.634], [1.186, 10.792, 6.121], [2.084, 11.984, 9.367], [5.406, 7.646, 13.512], [1.359, 4.173, 1.913], [0.722, 1.381, 9.827], [2.133, 8.483, 0.134], [8.979, 4.475, 8.821], [2.895, 5.217, 12.78], [4.599, 5.016, 5.392]], "Te": [[4.496, 6.421, 7.525], [8.115, 8.627, 2.256], [2.543, 1.598, 8.025], [10.702, 9.694, 8.286], [5.609, 3.279, 9.355], [4.936, 13.571, 11.267], [8.505, 12.586, 6.511], [10.685, 5.963, 12.239], [5.583, 10.081, 12.979], [0.555, 9.589, 1.757], [10.758, 11.987, 2.514], [12.151, 1.199, 8.784], [10.265, 9.834, 0.853], [6.196, 6.07, 3.729], [8.066, 6.436, 7.518], [0.565, 0.256, 1.082], [8.762, 1.876, 3.568], [11.265, 5.257, 9.624], [0.926, 6.791, 12.365], [8.641, 7.776, 11.964], [4.593, 1.866, 3.507], [13.421, 8.822, 5.541], [6.716, 0.195, 0.784], [4.691, 6.382, 11.43], [2.691, 9.667, 10.172], [13.166, 5.857, 1.951], [8.872, 12.154, 10.895], [11.915, 0.747, 4.906], [10.16, 0.171, 0.432], [11.856, 4.867, 6.222], [1.854, 5.567, 7.478], [8.715, 2.227, 11.825], [10.818, 10.783, 5.711], [12.792, 10.401, 12.592], [1.406, 12.446, 4.228], [3.974, 0.148, 0.933], [6.535, 9.789, 8.402]]}}, "structure_relaxed_by_dft": {"cubic_cell_side_angstrom": 13.693, "positions_angstrom": {"As": [[3.779, 7.553, 1.563], [1.139, 3.295, 4.1], [6.796, 10.426, 5.74], [12.56, 12.877, 11.22], [4.813, 11.945, 5.583], [2.097, 5.357, 5.126], [3.142, 10.435, 12.642], [3.75, 9.0, 4.454], [0.642, 3.543, 10.919], [0.216, 12.004, 7.857], [5.238, 2.675, 5.91], [7.605, 6.506, 0.502], [7.771, 4.122, 10.938], [4.021, 13.188, 8.708], [7.697, 3.076, 5.655], [2.534, 2.916, 12.424], [1.306, 13.397, 11.323], [6.994, 1.19, 8.308], [10.933, 4.485, 2.683], [3.333, 5.144, 1.538], [3.574, 10.061, 6.666], [3.877, 11.201, 3.361], [9.062, 2.361, 7.584], [12.543, 3.021, 12.587], [10.119, 6.35, 4.163], [1.524, 8.178, 3.591]], "Ge": [[8.08, 5.475, 5.294], [0.095, 0.617, 6.743], [12.365, 3.465, 4.532], [6.531, 2.327, 2.022]], "Si": [[0.755, 2.889, 0.326], [12.319, 0.664, 13.138], [7.479, 0.224, 10.425], [8.888, 10.963, 8.382], [1.437, 10.945, 6.176], [2.003, 12.137, 9.427], [5.527, 7.572, 13.628], [1.049, 4.512, 2.033], [0.775, 1.485, 9.856], [2.178, 8.523, 0.073], [8.99, 4.406, 8.894], [2.88, 5.195, 12.919], [4.428, 4.935, 5.694]], "Te": [[4.197, 6.199, 7.858], [8.722, 7.927, 2.399], [2.712, 1.754, 8.185], [10.825, 9.398, 7.973], [5.782, 3.133, 9.576], [5.079, 13.392, 11.198], [8.779, 12.261, 6.139], [10.626, 5.537, 12.303], [5.728, 9.961, 12.897], [0.772, 9.879, 1.671], [11.189, 11.891, 2.134], [12.234, 1.442, 8.736], [10.626, 9.951, 0.199], [5.94, 6.14, 4.034], [7.86, 6.359, 7.722], [0.348, 0.589, 1.313], [8.739, 1.87, 3.602], [11.293, 5.249, 9.571], [0.991, 6.788, 12.347], [8.687, 7.56, 12.028], [4.482, 1.628, 3.571], [0.037, 8.823, 5.658], [6.377, 0.027, 0.652], [4.893, 6.084, 11.686], [2.483, 9.762, 10.169], [12.831, 6.176, 1.973], [9.197, 12.031, 10.619], [11.72, 0.942, 4.846], [10.027, 0.272, 0.631], [11.926, 5.166, 6.45], [1.417, 5.385, 7.654], [8.984, 1.887, 11.604], [11.166, 10.567, 5.41], [12.787, 10.408, 12.248], [1.662, 12.417, 4.163], [3.594, 0.165, 0.926], [6.529, 10.136, 8.366]]}}, "run_times": ["a learned potential's quench at 0.5 K/ps in LAMMPS, 4 melts to a run, 4 runs (400 atoms): 4,919 to 5,106 s each on 4 vCPUs (AMD EPYC).", "a learned potential's quench of 6 small cells in LAMMPS (80 atoms): 270 s on 4 vCPUs (Intel Xeon).", "r²SCAN-D3 relaxation, 6 runs (78 to 80 atoms): 115 to 344 s each on 16 vCPUs (AMD EPYC, Intel Xeon).", "r²SCAN-D3 single point, 6 runs (78 to 80 atoms): 9 to 27 s each on 16 vCPUs (AMD EPYC, Intel Xeon).", "HSE06 single point, 6 runs (78 to 80 atoms): 26 to 107 s each on 16 vCPUs (AMD EPYC, Intel Xeon)."]}